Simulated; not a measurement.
{"subject": "Segregation of Nb to the Σ5 (310)[001] symmetric tilt boundary of Cu (fcc)", "series": ["Guests at the Σ5 (310)[001] symmetric tilt boundary of Cu (fcc), in which the guest changes", "Nb at the grain boundaries of Cu (fcc), in which the boundary changes", "Nb at the Σ5 (310)[001] symmetric tilt boundary of fcc metals, in which the host changes"], "method": "Plane-wave PAW r²SCAN, at a cutoff of 450 eV, with no spin–orbit coupling, zero-point energy or entropy. The periodic cell has 160 sites and one guest for every 0.81 nm² of the boundary, 9.1 Å from its images. Its size is fixed, and its second boundary, whose atoms are held, is 11.6 Å away. The learned potential PET-MAD proposed forms at the boundary from 22 starts. r²SCAN relaxed 7 of those forms, mostly the likeliest to be lowest. The perfect crystal, in a cell of 108 sites, was searched likewise. The starts had the guest both on sites and in holes, and an atom that it replaces goes to the perfect crystal. A guest beside a vacancy wasn't tried, and a large one may lie lower there. Relaxations ran to 0.015 eV/Å, looser than the program's default, on 4 k-points with a Gaussian smearing of 0.25 eV. Each energy is a single point on 32 k-points, at a smearing of 0.15 eV, with a search for lower electronic states, extrapolated to no smearing. In those the program solves a few k-points and interpolates to the rest, which isn't its default, and the search's trials take a coarser mesh. The other cells' meshes are about as dense. The other methods are such single points on r²SCAN's lowest structures, scaled to their own volume of Cu: PBEsol (360 eV, lengths × 0.9964) and RPBE (360 eV, lengths × 1.0269). Neighbours are an element's atoms up to 1.25 times as far as its nearest. A segregation energy is a form's energy less that of the guest's lowest form in the perfect crystal, so a negative one means that the boundary binds it. Whether the guest would dissolve or precipitate isn't tested.", "known_errors": "In our tests on 14 cases in metals, twice the area moved the lowest segregation energy by 0.04 eV on average (6% of the mean size, and at most 0.20 eV), and the change in the work of separation by 0.05 eV on average (5% of the mean size, and at most 0.39 eV). Harder searches on other potentials found a form over 0.05 eV lower, in the bulk or at the boundary, in none of 40 random cases, and on the faces in 1 of 40.", "lab_check": "This sort missed its lab check, of segregation energies in metals. Differences between guests' enthalpies in one metal were off by 0.43 eV, or 139% of their measured size. The median of three of our higher-energy boundaries stood for a polycrystal. Ours is the lowest site's energy at 0 K, while a measurement is made hot, and averages over many sites.", "clean_boundary": {"method": "r²SCAN", "crystal": "fcc", "sigma": 5, "disorientation_deg": 36.87, "energy_J_m2": 0.972, "excess_volume_A": 0.33, "work_of_separation_J_m2": 2.82, "roomiest_hole_radius_A": 2.03, "roomiest_hole_radius_in_the_bulk_A": 1.79, "repeat_in_coincidence_cells": 1, "found_by": "A search of 1,189 trials on interatomic potentials, ranked by the learned PET-MAD, varied the grains' slide, the boundary's number of atoms and its repeat, at the crystal's composition. r²SCAN relaxed the lowest candidates, and this is the lowest of those that ended soundly, or the simplest that ties with it."}, "in_the_perfect_crystal": [{"form": "in place of Cu", "r²SCAN": {"site_without_the_guest": {"neighbours": "12 Cu at a mean 2.53 Å", "Voronoi_volume_A3": 11.4}, "guest_to_neighbours_A": {"Cu": [2.59, 2.59, 2.59, 2.59, 2.6, 2.6, 2.6, 2.6, 2.6, 2.6, 2.6, 2.6]}, "guest_Voronoi_volume_A3": 12.4, "largest_move_of_the_host_A": 0.07, "guest_Bader_charge_e": 1.1, "guest_Hirshfeld_moment_muB": 0.0}, "PBEsol": {"guest_Hirshfeld_moment_muB": 0.0}, "RPBE": {"guest_Hirshfeld_moment_muB": 0.0}}], "at_the_boundary": [{"form": "in place of Cu, on the plane (the roomiest site)", "such_places_per_nm2": 4.95, "r²SCAN": {"site_without_the_guest": {"neighbours": "14 Cu at a mean 2.75 Å", "Voronoi_volume_A3": 14.1}, "guest_to_neighbours_A": {"Cu": [2.67, 2.67, 2.7, 2.7, 2.7, 2.7, 2.83, 2.84, 2.84, 2.84, 2.86, 2.86, 2.87, 2.87]}, "guest_Voronoi_volume_A3": 14.8, "largest_move_of_the_host_A": 0.09, "guest_Bader_charge_e": 1.22, "guest_Hirshfeld_moment_muB": 0.0, "segregation_energy_eV": -1.22}, "PBEsol": {"guest_Hirshfeld_moment_muB": 0.0}, "RPBE": {"guest_Hirshfeld_moment_muB": 0.0}}, {"form": "in place of Cu, 1.6 Å from the plane", "such_places_per_nm2": 9.89, "r²SCAN": {"site_without_the_guest": {"neighbours": "11 Cu at a mean 2.54 Å", "Voronoi_volume_A3": 12.2}, "guest_off_that_site_A": 0.31, "guest_to_neighbours_A": {"Cu": [2.52, 2.52, 2.59, 2.59, 2.63, 2.69, 2.7, 2.73, 2.73, 2.8, 2.85, 2.86]}, "guest_Voronoi_volume_A3": 13.7, "largest_move_of_the_host_A": 0.26, "guest_Bader_charge_e": 1.18, "guest_Hirshfeld_moment_muB": 0.0, "segregation_energy_eV": -0.44}}, {"form": "in place of Cu, 2.1 Å from the plane", "such_places_per_nm2": 9.89, "r²SCAN": {"site_without_the_guest": {"neighbours": "12 Cu at a mean 2.56 Å", "Voronoi_volume_A3": 11.8}, "guest_to_neighbours_A": {"Cu": [2.51, 2.53, 2.6, 2.6, 2.61, 2.62, 2.63, 2.63, 2.66, 2.68, 2.79, 2.8]}, "guest_Voronoi_volume_A3": 13.0, "largest_move_of_the_host_A": 0.16, "guest_Bader_charge_e": 1.11, "guest_Hirshfeld_moment_muB": 0.0, "segregation_energy_eV": -0.42}}, {"form": "in place of Cu, 2.7 Å from the plane", "such_places_per_nm2": 9.89, "r²SCAN": {"site_without_the_guest": {"neighbours": "12 Cu at a mean 2.55 Å", "Voronoi_volume_A3": 11.6}, "guest_to_neighbours_A": {"Cu": [2.53, 2.53, 2.57, 2.57, 2.59, 2.61, 2.63, 2.63, 2.63, 2.63, 2.66, 2.81]}, "guest_Voronoi_volume_A3": 12.7, "largest_move_of_the_host_A": 0.16, "guest_Bader_charge_e": 1.1, "guest_Hirshfeld_moment_muB": 0.0, "segregation_energy_eV": -0.29}}, {"form": "on a site of Cu, whose atom it has pushed into a hole, 1.6 Å from the plane", "such_places_per_nm2": 9.89, "r²SCAN": {"site_without_the_guest": {"neighbours": "11 Cu at a mean 2.54 Å", "Voronoi_volume_A3": 12.2}, "guest_off_that_site_A": 0.54, "guest_to_neighbours_A": {"Cu": [2.6, 2.64, 2.64, 2.66, 2.71, 2.73, 2.76, 2.8, 2.81, 2.83, 2.91, 2.95, 2.99, 3.16, 3.23]}, "guest_Voronoi_volume_A3": 14.7, "largest_move_of_the_host_but_for_the_pushed_atom_A": 1.43, "guest_Bader_charge_e": 1.21, "guest_Hirshfeld_moment_muB": 0.0, "segregation_energy_eV": -0.27}}, {"form": "in place of Cu, 3.3 Å from the plane", "such_places_per_nm2": 9.89, "r²SCAN": {"site_without_the_guest": {"neighbours": "12 Cu at a mean 2.53 Å", "Voronoi_volume_A3": 11.4}, "guest_to_neighbours_A": {"Cu": [2.54, 2.58, 2.58, 2.6, 2.61, 2.61, 2.61, 2.61, 2.62, 2.62, 2.62, 2.62]}, "guest_Voronoi_volume_A3": 12.4, "largest_move_of_the_host_A": 0.15, "guest_Bader_charge_e": 1.11, "guest_Hirshfeld_moment_muB": 0.0, "segregation_energy_eV": -0.18}}, {"form": "in place of Cu, on the plane (the tightest site)", "such_places_per_nm2": 4.95, "r²SCAN": {"site_without_the_guest": {"neighbours": "10 Cu at a mean 2.47 Å", "Voronoi_volume_A3": 11.4}, "guest_to_neighbours_A": {"Cu": [2.51, 2.52, 2.52, 2.54, 2.6, 2.6, 2.62, 2.66, 2.66, 2.7]}, "guest_Voronoi_volume_A3": 13.3, "largest_move_of_the_host_A": 0.32, "guest_Bader_charge_e": 1.05, "guest_Hirshfeld_moment_muB": 0.0, "segregation_energy_eV": 0.34}}], "lowest_form": {"segregation_energy_eV": {"r²SCAN": -1.22, "PBEsol": -1.2, "RPBE": -0.93}, "agreement": "The methods agree on the sign. In r²SCAN, PBEsol and RPBE the boundary binds the guest. They span 0.29 eV, or 24% of the largest."}, "cohesion": {"method": "The cell is parted at the weakest cut that was found for the clean boundary (others may be as weak) by 13 Å of vacuum, with a dipole correction, and relaxed. The change in the work of separation is the guest's energy on the faces less that in its lowest form at the boundary (Rice and Wang's measure), so a positive one strengthens it and a negative one embrittles it. This is ideal brittle parting, with no plasticity, and it matters only as far as the guest gathers there. r²SCAN relaxed 4 of the potential's forms on the faces.", "lab_check": "This sort passed its lab check, of the sign of a guest's effect on cohesion in metals. Most of those measurements are loose, and the size of the change is unchecked.", "with_the_guest_in_its_lowest_form_on_or_just_under_either_face": {"form": "in place of Cu, 2.0 Å beneath the outermost plane of a face", "r²SCAN": {"site_without_the_guest": {"neighbours": "12 Cu at a mean 2.52 Å", "Voronoi_volume_A3": 11.2}, "guest_to_neighbours_A": {"Cu": [2.48, 2.55, 2.55, 2.59, 2.6, 2.6, 2.61, 2.62, 2.62, 2.62, 2.63, 2.64]}, "guest_Voronoi_volume_A3": 12.3, "largest_move_of_the_host_A": 0.18, "guest_Bader_charge_e": 1.12, "guest_Hirshfeld_moment_muB": 0.0, "change_in_work_function_eV": -0.06, "segregation_energy_eV": -0.38}, "PBEsol": {"guest_Hirshfeld_moment_muB": 0.0}, "RPBE": {"guest_Hirshfeld_moment_muB": 0.0}, "change_in_work_of_separation_eV_per_guest": {"r²SCAN": 0.84, "PBEsol": 0.83, "RPBE": 0.57}, "at_this_coverage": {"r²SCAN": {"J_m2": 0.17, "percent_of_the_clean_work": 5.9}}, "agreement": "The methods agree on the sign. In r²SCAN, PBEsol and RPBE it raises the work of separation of the boundary. They span 0.27 eV, or 32% of the largest."}, "with_the_guest_left_where_that_cut_finds_it": {"form": "in place of Cu, 0.3 Å beneath the outermost plane of a face", "r²SCAN": {"site_without_the_guest": {"neighbours": "8 Cu at a mean 2.49 Å"}, "guest_to_neighbours_A": {"Cu": [2.59, 2.59, 2.63, 2.63, 2.64, 2.65, 2.65, 2.7]}, "largest_move_of_the_host_A": 0.13, "guest_Bader_charge_e": 0.94, "guest_Hirshfeld_moment_muB": 1.45, "change_in_work_function_eV": -0.07, "segregation_energy_eV": 0.37}, "PBEsol": {"guest_Hirshfeld_moment_muB": 0.5}, "RPBE": {"guest_Hirshfeld_moment_muB": 1.4}, "change_in_work_of_separation_eV_per_guest": {"r²SCAN": 1.59, "PBEsol": 1.72, "RPBE": 1.6}, "at_this_coverage": {"r²SCAN": {"J_m2": 0.32, "percent_of_the_clean_work": 11.2}}, "agreement": "The methods agree on the sign. In r²SCAN, PBEsol and RPBE it raises the work of this parting, which isn't the easiest. They span 0.13 eV, or 8% of the largest."}}, "structure": {"about": "The lowest form at the boundary, relaxed in r²SCAN, in Å, from the guest outwards. The boundary is normal to z.", "cell": [[7.151, 5.654, 0.0], [-7.151, 5.654, 0.0], [0.0, 0.0, 23.268]], "atoms": "Nb 0.00 0.00 0.00; Cu -1.83 -1.94 0.00; Cu 1.83 -1.95 0.00; Cu 1.84 1.59 -1.16; Cu 1.85 1.59 1.16; Cu -1.85 1.58 -1.16; Cu -1.85 1.59 1.16; Cu 1.78 -0.68 2.09; Cu -1.79 -0.67 2.10; Cu 1.78 -0.67 -2.10; Cu -1.79 -0.68 -2.10; Cu 0.00 -2.41 1.55; Cu 0.00 -2.41 -1.55; Cu 0.00 0.99 -2.70; Cu 0.00 1.00 2.69; Cu 3.52 -0.04 -0.01; Cu -3.53 -0.04 0.00; Cu 0.00 3.26 1.52; Cu 0.00 3.26 -1.53; Cu 0.00 -1.26 3.82; Cu -0.01 -1.26 -3.82; Cu 1.83 3.80 0.00; Cu -1.84 3.80 0.00; Cu 3.56 -2.37 1.61; Cu -3.56 -2.37 1.61; Cu 3.56 -2.37 -1.62; Cu -3.56 -2.37 -1.62; Cu 3.58 0.97 2.74; Cu 3.58 0.97 -2.74; Cu -3.59 0.97 2.74; Cu -3.59 0.97 -2.74; Cu 1.78 2.72 3.31; Cu 1.78 2.72 -3.31; Cu -1.79 2.72 -3.31; Cu -1.79 2.72 3.31; Cu -1.81 -4.14 -1.15; Cu 1.80 -4.15 1.15; Cu 1.80 -4.15 -1.16; Cu -1.81 -4.15 1.15; Cu 1.77 -2.94 3.29; Cu 1.78 0.43 4.40; Cu -1.78 -2.95 3.29; Cu 1.78 -2.95 -3.30; Cu 1.78 0.43 -4.40; Cu -1.79 0.43 4.40; Cu -1.78 -2.95 -3.30; Cu -1.79 0.43 -4.40; Cu 3.57 -1.26 3.85; Cu 3.57 -1.26 -3.86; Cu -3.58 -1.26 3.85; Cu -3.58 -1.26 -3.86; Cu 0.00 -4.69 2.71; Cu 0.00 -4.69 -2.71; Cu 0.00 2.12 4.99; Cu -0.01 2.12 -4.99; Cu -0.01 5.60 -0.01; Cu 5.37 -0.70 -2.12; Cu 5.37 -0.70 2.12; Cu -5.37 -0.70 2.12; Cu 0.00 4.38 3.84; Cu -5.37 -0.70 -2.12; Cu -0.01 4.38 -3.84; Cu -0.01 -0.14 6.09; Cu 0.00 -3.53 4.97; Cu 1.78 -1.83 5.54; Cu -0.01 -3.53 -4.98; Cu 1.78 -1.83 -5.54; Cu -1.79 -1.83 5.54; Cu -0.01 -0.14 -6.10; Cu -1.79 -1.83 -5.54; Cu 3.57 2.13 4.98; Cu 3.57 2.13 -4.99; Cu -3.58 2.13 4.99; Cu -3.59 2.13 -4.99; Cu 5.37 0.42 4.40; Cu 5.37 0.42 -4.41; Cu -5.37 0.42 4.41; Cu -5.37 0.42 -4.41; Cu 1.78 3.82 5.56; Cu 1.78 3.82 -5.56; Cu -1.79 3.82 5.56; Cu -1.79 3.82 -5.56; Cu 3.57 -0.14 6.10; Cu 1.78 1.56 6.66; Cu 3.57 -0.14 -6.11; Cu -3.58 -0.14 6.10; Cu -1.80 1.56 6.66; Cu 1.78 1.56 -6.67; Cu -3.58 -0.14 -6.10; Cu -1.80 1.56 -6.67; Cu -0.01 -2.40 7.25; Cu -0.01 -2.40 -7.25; Cu -0.01 3.26 7.26; Cu -0.01 3.26 -7.26; Cu 1.78 -4.09 6.67; Cu 1.78 -4.09 -6.67; Cu -1.79 -4.09 6.67; Cu -1.79 -4.09 -6.67; Cu 1.78 -0.70 7.81; Cu 1.78 -0.70 -7.81; Cu -1.79 -0.71 7.81; Cu -1.79 -0.70 -7.81; Cu 0.00 5.51 6.10; Cu -0.01 5.51 -6.10; Cu -0.01 0.97 8.34; Cu -0.01 0.97 -8.35; Cu 3.57 -2.39 7.25; Cu 3.56 -2.39 -7.25; Cu -3.58 -2.39 7.25; Cu -3.58 -2.39 -7.25; Cu 3.57 0.97 8.34; Cu 3.57 0.97 -8.35; Cu -3.58 0.97 8.34; Cu -3.58 0.97 -8.35; Cu 5.36 -0.70 7.81; Cu 5.36 -0.70 -7.81; Cu 1.78 2.71 8.93; Cu -1.80 2.71 8.93; Cu -5.37 -0.70 7.81; Cu 1.78 2.71 -8.93; Cu -5.37 -0.70 -7.81; Cu -1.80 2.71 -8.93; Cu -0.01 -4.68 8.35; Cu 1.78 -2.94 8.93; Cu 1.78 -2.94 -8.93; Cu -0.01 -4.68 -8.35; Cu -1.80 -2.94 8.93; Cu -1.79 -2.94 -8.93; Cu -0.01 -1.28 9.53; Cu -0.01 -1.28 -9.54; Cu 1.78 0.42 10.07; Cu 1.78 0.42 -10.07; Cu -1.80 0.42 10.07; Cu -1.80 0.42 -10.07; Cu 3.57 -1.28 9.54; Cu 3.57 -1.28 -9.54; Cu -3.58 -1.28 9.54; Cu -3.58 -1.28 -9.54; Cu -0.01 4.37 9.54; Cu -0.01 4.37 -9.54; Cu -0.01 2.15 10.49; Cu -0.01 2.15 -10.49; Cu -0.01 -3.51 10.49; Cu -0.01 -3.51 -10.49; Cu 3.57 2.15 10.49; Cu 3.57 2.15 -10.49; Cu -3.58 2.15 10.49; Cu -3.58 2.15 -10.49; Cu 5.36 0.42 10.07; Cu 5.36 0.42 -10.07; Cu -5.37 0.42 10.07; Cu -5.37 0.42 -10.07; Cu -0.01 -0.09 11.63; Cu 1.78 -1.92 11.63; Cu -1.80 -1.92 11.63; Cu 3.57 -0.09 11.63; Cu -3.58 -0.09 11.63; Cu 1.78 3.73 11.63; Cu -1.80 3.73 11.63; Cu -0.01 5.57 11.63"}, "run_times": ["relaxations with the learned potential PET-MAD, which propose the guest's sites, 3 runs (108 to 160 atoms): 145 to 267 s each on 16 vCPUs (AMD EPYC).", "r²SCAN relaxation, 7 runs (108 to 160 atoms): 95 to 1,187 s each on 8 vCPUs (AMD EPYC, AMD EPYC 9755, Intel Xeon).", "r²SCAN single point, with a search for lower electronic states, in the DFT code, 2 runs (108 atoms): 354 to 705 s each on 16 vCPUs (AMD EPYC, Intel Xeon).", "PBEsol stresses of the perfect crystal, for its lattice, in the DFT code (1 atoms): 4 s on 16 vCPUs (AMD EPYC).", "PBEsol single point, with a search for lower electronic states, in the DFT code, 2 runs (108 atoms): 319 to 632 s each on 8 vCPUs (AMD EPYC, AMD EPYC 9755).", "RPBE stresses of the perfect crystal, for its lattice, in the DFT code (1 atoms): 5 s on 16 vCPUs (AMD EPYC).", "RPBE single point, with a search for lower electronic states, in the DFT code, 2 runs (108 atoms): 466 to 696 s each on 8 vCPUs (AMD EPYC, Intel Xeon).", "r²SCAN relaxation, 13 runs (160 to 161 atoms): 147 to 1,122 s each on 16 vCPUs (AMD EPYC, AMD EPYC 9755, Intel Xeon).", "r²SCAN single point, with a search for lower electronic states, in the DFT code, 2 runs (160 atoms): 67 to 87 s each on one H200.", "r²SCAN single point, with a search for lower electronic states, in the DFT code, 4 runs (160 to 161 atoms): 506 to 757 s each on 32 vCPUs (AMD EPYC, Intel Xeon).", "r²SCAN single point, with a search for lower electronic states, in the DFT code, 5 runs (160 atoms): 42 to 58 s each on one H100.", "PBEsol single point, with a search for lower electronic states, in the DFT code, 2 runs (160 atoms): 970 to 1,280 s each on 16 vCPUs (AMD EPYC, Intel Xeon).", "PBEsol single point, with a search for lower electronic states, in the DFT code, 3 runs (160 atoms): 26 to 44 s each on one H100.", "RPBE single point, with a search for lower electronic states, in the DFT code, 2 runs (160 atoms): 917 to 1,009 s each on 16 vCPUs (AMD EPYC).", "RPBE single point, with a search for lower electronic states, in the DFT code (160 atoms): 26 s on one H200.", "RPBE single point, with a search for lower electronic states, in the DFT code, 2 runs (160 atoms): 36 to 37 s each on one H100."]}